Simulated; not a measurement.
{"property": "nucleation of a metal on a surface: a small cluster, flat against heaped", "metal": "Sb", "atoms": 4, "substrate": "bare TiN(100)", "series": ["Sb clusters on bare TiN(100), by the number of atoms", "Clusters of 4 atoms on bare TiN(100), by the metal", "Clusters of 4 Sb atoms, by the substrate"], "slab": "The slab was cut from the bulk crystal, with 4 atomic layers. The lowest 2 are held at the bulk's places. Its cell has 104 atoms. ", "method": "Plane-wave PAW DFT, with a dipole correction, a 3×3 k-mesh and 0.15 eV of Gaussian smearing, from which the energies are extrapolated to none. r²SCAN+rVV10 (cutoff 510 eV) chose the structures. RPBE (510 eV) and PBEsol (510 eV) relaxed those again wherever they give a value, with no wider search. All are on r²SCAN+rVV10's lattice. In the DFT code each final energy had a search for lower electronic states with collinear spins, which doesn't try every magnetic order. There is no spin–orbit, zero-point or thermal term, and no vibrations were calculated. The free atom is in each method's lowest state, which needn't be the real atom's.", "search": "The learned potentials PET-MAD-S v1.6.0 and PET-OMat-S v1.0.0 (with D3) and a third one relaxed 450 random, grown and altered starts, and any that split or came within 4.3 Å of its periodic image was dropped. r²SCAN+rVV10 at 450 eV on a 2×2 k-mesh shifted off Γ began to relax 20 of their low structures, and went on with 5, of which 3 had the full settings. A potential also chose some of the relaxations' steps, but every structure here ends on DFT's own forces (at most 0.06 eV/Å, or 0.08 in the other relaxed methods).", "definitions": "A cluster is heaped if an atom sits on top of others, or stands over 1.2 Å above one and clearly further from the slab, so an upright one counts. Any other is called flat, and can be tilted, puckered or even three-dimensional. Either may be a saddle. One under which a bond of the slab has parted counts apart, as reacted. Reactions, alloying and defects weren't searched for. But for their difference, the energies are of the lower of flat and heaped, and a positive binding is a gain.", "known_errors": "This method missed our own marks against measurements. In r²SCAN+rVV10, dimers' binding on metals had a median error of 47% (0.09 eV; always guessing the measured median gives 34%), too strong in 6 of 14, with the right sign in 10 of 11 changes over 0.1 eV. Lone atoms' binding, nearly all on metals, had a median error of 26% (0.53 eV; always guessing the measured median gives 15%), too strong in 21 of 26, with the right sign in 48 of 62 changes over 0.1 eV. Whether the flat cluster of six is the lower gave the observed wetting in 50 of 59 pairs, and wrongly said 'wets' in 9 and 'does not wet' in 0, while guessing that metals alone are wetted gets 50. No nitride, silica or passivated face was among these. A search of twice the effort from another seed, on 25 random pairs of this sort, ended over 0.1 eV lower for 8 of 129 structures and as much higher for 1 (by at most 1.2 eV, or 11% of that one's binding against free atoms). It found 6 forms that the first hadn't, and missed 3. With a denser mesh (and a metal one layer thicker) or a wider sheet, the binding per atom of 12 clusters of four against free atoms moved by at most 0.09 eV (2%). Heaped less flat moved by at most 0.11 eV (10% of its mean size), but for one case whose new search missed the lowest heap, by 2.0 eV.", "energies_eV": {"heaped less flat, for the whole cluster (positive if flat is lower)": {"r²SCAN+rVV10": 0.75, "RPBE": 0.55, "PBEsol": 0.44}, "binding per atom, against lone adatoms": {"r²SCAN+rVV10": 0.25, "RPBE": 0.46, "PBEsol": 0.24}, "binding of the last atom, against a lone adatom": {"r²SCAN+rVV10": 0.58, "RPBE": 0.78, "PBEsol": 0.54}, "binding per atom, against free atoms": {"r²SCAN+rVV10": 2.93, "RPBE": 2.32, "PBEsol": 3.04}, "binding against two clusters, of 2 and 2 atoms": {"r²SCAN+rVV10": 1.57, "RPBE": 1.61, "PBEsol": 1.56}}, "agreement_on_the_sign": {"heaped less flat, for the whole cluster (positive if flat is lower)": "all 3 methods agree", "binding per atom, against lone adatoms": "all 3 methods agree"}, "structures_in_r²SCAN+rVV10": {"surface_cell_ang": [[10.77, 0.0], [0.0, 10.77]], "flat": {"shape": "planar", "raised_atoms": 0, "distances_between_neighbours_ang": [2.83, 2.83, 2.83, 2.83], "each_atom's_nearest_in_the_slab_ang": ["Ti 2.99, Ti 3.00, N 3.30, N 3.30", "Ti 2.99, Ti 3.00, N 3.30, N 3.30", "Ti 2.99, Ti 3.00, N 3.30, N 3.30", "Ti 2.99, Ti 3.00, N 3.30, N 3.30"], "heights_over_the_clean_slab's_highest_atom_but_H_ang": [2.78, 2.78, 2.78, 2.78], "largest_move_of_a_slab_atom_but_H_ang": 0.69, "bader_charge_e": -1.21, "atoms'_Hirshfeld_moments_muB": [0.0, 0.0, 0.0, 0.0], "moment_of_the_cell_muB": 0.0, "work_function_eV": 4.24, "binding_within_the_cluster_lifted_off_and_frozen_eV": 7.16, "binding_of_that_frozen_cluster_to_the_slab_eV": 4.58, "distance_to_its_periodic_image_ang": 7.8, "atoms_from_its_middle_ang": ["Sb 1.11 1.66 0.00", "Sb -1.11 -1.66 0.00", "Sb -1.66 1.11 0.00", "Sb 1.66 -1.11 0.00"], "nearest_slab_atoms_ang": ["Ti 1.64 2.46 -2.84", "Ti -1.64 -2.46 -2.84", "Ti -2.46 1.64 -2.84", "Ti 2.46 -1.64 -2.84", "Ti 0.00 0.00 -2.24", "N -0.42 2.07 -2.90", "N 2.07 0.41 -2.90", "N 0.41 -2.07 -2.90", "N -2.07 -0.42 -2.90"]}, "heaped": {"shape": "three-dimensional", "raised_atoms": 1, "distances_between_neighbours_ang": [2.81, 2.85, 2.85, 2.98, 2.98], "each_atom's_nearest_in_the_slab_ang": ["N 3.06, Ti 3.18, Ti 3.19, N 3.44", "N 2.85, Ti 2.91, Ti 3.19", "N 4.65", "N 2.85, Ti 2.91, Ti 3.20"], "heights_over_the_clean_slab's_highest_atom_but_H_ang": [2.77, 2.57, 4.51, 2.57], "largest_move_of_a_slab_atom_but_H_ang": 0.14, "bader_charge_e": -0.86, "atoms'_Hirshfeld_moments_muB": [0.0, 0.0, 0.0, 0.0], "moment_of_the_cell_muB": 0.0, "work_function_eV": 4.17, "binding_within_the_cluster_lifted_off_and_frozen_eV": 7.48, "binding_of_that_frozen_cluster_to_the_slab_eV": 3.51, "distance_to_its_periodic_image_ang": 7.7, "atoms_from_its_middle_ang": ["Sb 1.34 -0.90 -0.34", "Sb 0.73 2.02 -0.54", "Sb -0.49 0.33 1.41", "Sb -1.58 -1.45 -0.53"], "nearest_slab_atoms_ang": ["N 1.50 2.64 -3.21", "N -1.87 -2.40 -3.21", "Ti -0.60 2.19 -3.12", "Ti -2.25 -0.29 -3.12", "N 2.33 -1.55 -3.16", "Ti 1.86 0.53 -3.13", "Ti 0.22 -1.93 -3.14"]}}, "lone_adatom": {"binding_against_the_free_atom_eV": {"r²SCAN+rVV10": 2.68, "RPBE": 1.85, "PBEsol": 2.81}, "in_r²SCAN+rVV10": {"each_atom's_nearest_in_the_slab_ang": ["N 2.14"], "heights_over_the_clean_slab's_highest_atom_but_H_ang": [2.01], "largest_move_of_a_slab_atom_but_H_ang": 0.12, "bader_charge_e": -0.28, "atoms'_Hirshfeld_moments_muB": [0.0], "moment_of_the_cell_muB": 0.0, "work_function_eV": 3.33}}, "free_atom's_unpaired_electrons": {"r²SCAN+rVV10": 3.0, "RPBE": 3.0, "PBEsol": 3.0}, "clean_slab_in_r²SCAN+rVV10": {"work_function_eV": 2.77}, "other_runs": "Those of the lone adatom, the clean slab and the other references are in this pair's record of two atoms, and each smaller cluster's in its own.", "run_times": ["relaxations with a learned potential, and not DFT, 5 runs (108 atoms): 1 to 13 s each on one shared H100.", "search for a cluster's structures on the learned potential PET-MAD-S v1.6.0 (108 atoms): 348 s on 8 vCPUs (Intel Xeon).", "search for a cluster's structures on the learned potential PET-OMat-S v1.0.0 (108 atoms): 299 s on 8 vCPUs (Intel Xeon).", "r²SCAN+rVV10 points of a first look at a cluster, in the DFT code, 8 runs (108 atoms): 81 to 253 s each on 8 vCPUs (AMD EPYC, Intel Xeon).", "r²SCAN+rVV10 points of a first look at a cluster (first steps chosen on PET-OMat-S v1.0.0, corrected to them), in the DFT code, 6 runs (108 atoms): 101 to 196 s each on 8 vCPUs (AMD EPYC, AMD EPYC 9755, Intel Xeon).", "r²SCAN+rVV10 points of a first look at a cluster (first steps chosen on PET-MAD-S v1.6.0, corrected to them), in the DFT code, 6 runs (108 atoms): 92 to 212 s each on 8 vCPUs (AMD EPYC, Intel Xeon).", "r²SCAN+rVV10 points that relax a cluster (first steps chosen on PET-OMat-S v1.0.0, corrected to them), in the DFT code, 2 runs (108 atoms): 193 to 427 s each on 8 vCPUs (Intel Xeon).", "r²SCAN+rVV10 points that relax a cluster (first steps chosen on PET-MAD-S v1.6.0, corrected to them), in the DFT code (108 atoms): 322 s on 8 vCPUs (Intel Xeon).", "r²SCAN+rVV10 points that relax a cluster, with the search for lower states (first steps chosen on PET-MAD-S v1.6.0, corrected to them), in the DFT code (108 atoms): 1,021 s on 32 vCPUs (AMD EPYC 9755).", "r²SCAN+rVV10 points that relax a cluster, with the search for lower states (first steps chosen on PET-OMat-S v1.0.0, corrected to them), in the DFT code (108 atoms): 478 s on 32 vCPUs (AMD EPYC).", "r²SCAN+rVV10 points that relax a cluster, with the search for lower states, in the DFT code (108 atoms): 930 s on 32 vCPUs (AMD EPYC 9755).", "RPBE points that relax a cluster, with the search for lower states (first steps chosen on PET-MAD-S v1.6.0, corrected to them), in the DFT code (108 atoms): 426 s on 32 vCPUs (Intel Xeon).", "PBEsol points that relax a cluster, with the search for lower states (first steps chosen on PET-MAD-S v1.6.0, corrected to them), in the DFT code (108 atoms): 477 s on 32 vCPUs (AMD EPYC 9755).", "r²SCAN+rVV10 single points of a cluster lifted off its slab, with the search for lower states, in the DFT code, 2 runs (4 atoms): 53 to 145 s each on 8 vCPUs (AMD EPYC, Intel Xeon).", "RPBE points that relax a cluster, with the search for lower states, in the DFT code (108 atoms): 665 s on 32 vCPUs (AMD EPYC 9755).", "PBEsol points that relax a cluster, with the search for lower states, in the DFT code (108 atoms): 679 s on 32 vCPUs (Intel Xeon)."]}